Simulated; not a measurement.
{"formula": "HgAt2O6", "space_group": "P2_1", "property": "Bader charges", "method": {"name": "r²SCAN, with Bader's analysis of the density", "program": "our DFT code", "known_error": "In our tests on over 100 crystals, our DFT code's and VASP's mean charges of an element differed by 0.01 e in the median, and by about 0.3 e at most, in perchlorates, where our DFT code's match a calculation with all the electrons."}, "notes": ["Sites are numbered by element in the order of the structure's list, and are given only where an element's atoms differ by 0.05 e or more.", "A Bader charge is not an oxidation state: in a salt it's usually smaller, and in an alloy it also counts how the atoms share the space.", "Our own script averages the atoms' charges, and gives any maximum of the density on a bond between two like atoms of a non-metal or metalloid to those atoms.", "The values leave out spin–orbit coupling.", "The remaining notes are on the crystal's structure and ground state.", "Nearly all the compounds of At from which the hull is built are copies of like elements' compounds, so a missing competing phase is likelier than usual.", "Spin–orbit coupling, left out unless a result names it, is strong in At. In our r²SCAN tests it raised four astatides' formation energies by 0.2 eV per At atom, lowered KAtF₄'s by as much, and narrowed the astatides' gaps by up to 0.9 eV.", "The gap in r²SCAN is typically 20 to 30% too narrow, by our tests.", "With spin–orbit coupling a gap in r²SCAN is usually too narrow, so it needn't be nearer the real one than the gap without."], "values": {"mean_charges_e": {"Hg": 1.19, "At": 2.77, "O": -1.12}, "charges_of_unlike_sites_e": {"O1": -1.13, "O2": -1.05, "O3": -1.1, "O4": -1.14, "O5": -1.13, "O6": -1.17}, "mean_basin_volumes_Å3": {"Hg": 18.4, "At": 16.1, "O": 14.5}}, "structure": {"cell": {"a": 5.709, "b": 5.522, "c": 8.894, "beta": 101.16}, "sites": [["Hg", "2a", 0.078, 0, 0.167], ["At", "2a", 0.2707, 0.4701, 0.554], ["At", "2a", 0.4751, 0.5124, 0.1588], ["O", "2a", 0.018, 0.6959, 0.5784], ["O", "2a", 0.1684, 0.351, 0.0779], ["O", "2a", 0.2085, 0.3078, 0.7436], ["O", "2a", 0.3501, 0.6889, 0.327], ["O", "2a", 0.3524, 0.7847, 0.0191], ["O", "2a", 0.4817, 0.1983, 0.3407]], "relaxed_in": "r²SCAN", "starting_structure": "a guess, made by putting other elements into another crystal's structure, with its cell estimated from like compounds, by learned potentials and a fit to DFT's volumes"}, "ground_state": {"method": "r²SCAN", "program": "our DFT code", "energy_above_hull_meV_per_atom": 0, "magnetic_order": "none"}, "run_times": {"this_property": ["Our DFT code, r²SCAN single point with Bader charges (18 atoms, 160 k-points): 35 s on 16 vCPUs (Intel Xeon)."]}}